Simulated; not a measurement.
{"series": "Core-level shifts of the host's atoms around a guest on a site of Ge next to an interstitial O in SiGe, ordered as zinc blende (the real alloy is random)", "what_changes": "the guest and the charge, and with them at times the shape or the kind of site", "about": "These values are gathered from the members' own records, and the series may have further members that aren't given here. A pair of members is compared in the methods that have both. The methods disagree on it if two put it in opposite orders, each by more than any stated margin, and it's otherwise too close to tell if one is within that margin. Signs are counted likewise. A percentage is null where the mean size is within the margin. Agreement between methods doesn't show that they're right.", "quantities": [{"quantity": "the Si 2p shift of the defect's own Si, or else of the one whose bonds it changes most, or if our count of bonds finds none, of the one within 5.5 Å that has the largest initial-state shift, against its own site in the perfect crystal (or, if it's on none, the mean of the sites), in eV", "methods_and_checks": ["Each is a ΔSCF shift in VASP, with a whole core hole, on r²SCAN's structure in a cell of 216 sites, and is positive for a higher binding energy. A small v is a vacancy. This method missed its lab check: r²SCAN's shifts of hosts' atoms were a mean 56% off those measured for the same bonds at surfaces, at interfaces and in films, mostly too large at charged defects and too small at neutral ones, and its shifts of guests were 89% off. That of Si–H in silicon had the wrong sign, and no metal's line was checked. In our tests on a few gas molecules, the frozen core of this PAW file for Si made Si 2p shifts about 10% larger than all-electron ΔSCF's in PySCF with bonds to F or Cl, and about 20% with bonds to O. With one k-point, atoms that should be alike beside a deep defect in silicon can differ in their places and shifts, and the most shifted of them is the one given. This host's narrow gap probably gives it the same error."], "members": [{"member": "B_Ge–O_i(-1)", "note": "The Si is on or near a site of its own, 2.1 Å from the nearest part of the defect, and has 1 B at 2.09 Å and 3 Ge at 2.39 to 2.44 Å.", "r²SCAN": -0.55, "HSE06": -0.55, "PBEsol": -0.5}, {"member": "P_Ge–O_i(+1)", "note": "The Si is on or near a site of its own, 1.6 Å from the nearest part of the defect, and has 1 O at 1.60 Å, 1 P at 2.32 Å and 2 Ge at 2.39 Å.", "r²SCAN": 1.19, "HSE06": 1.2, "PBEsol": 1.05}, {"member": "P_Ge–O_i(-1)", "note": "The Si is on or near a site of its own, 1.7 Å from the nearest part of the defect, and has 1 O at 1.72 Å, 1 P at 2.39 Å and 3 Ge at 2.41 to 2.59 Å. Another Si's initial-state shift in r²SCAN is the other way, -0.40 eV against this one's +0.24.", "r²SCAN": 0.4, "HSE06": 0.42, "PBEsol": 0.34}], "agreement": {"margin": 0.1, "all methods": {"on_each_member's_sign": {"agree": 3, "disagree": 0}, "on_each_pair's_order": {"agree": 3, "disagree": 0}}, "HSE06 against r²SCAN": {"on_each_member's_sign": {"agree": 3, "disagree": 0}, "on_each_pair's_order": {"agree": 3, "disagree": 0}, "mean_difference": 0.01, "mean_absolute_difference_as_percent_of_the_mean_size": 1.4, "mean_absolute_difference_in_changes_between_members_as_percent_of_their_mean_size": 1.1}, "PBEsol against r²SCAN": {"on_each_member's_sign": {"agree": 3, "disagree": 0}, "on_each_pair's_order": {"agree": 3, "disagree": 0}, "mean_difference": -0.05, "mean_absolute_difference_as_percent_of_the_mean_size": 11.7, "mean_absolute_difference_in_changes_between_members_as_percent_of_their_mean_size": 10.9}}}]}